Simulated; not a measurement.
{"material": "amorphous Ge₂₉Si₂₀Se₅₁", "family": "chalcogenide glasses", "design": {"Ge": 29, "As": 0, "Sb": 0, "Si": 20, "Ga": 0, "chalcogens": {"Se": 100}}, "nominal_atomic_percent": {"Ge": 29, "Si": 20, "Se": 51.0}, "method": "One small cell of this glass, which a learned potential quenched from the melt. r²SCAN-D3 in the DFT code relaxed the atoms without spin, in a cell whose volume the potential had set, and HSE06 was run on the result. A gap lies between a cell's highest filled and lowest empty levels at Γ. The gap without tail states leaves about four orbitals per hundred atoms out of each band. The formation energy is from the elements' crystals, with no correction. The quench is many orders of magnitude faster than any real melt's, and the glass has no hydrogen or pores, so a deposited film may be denser or lighter. This composition may crystallise or unmix when it is really melted. In tests r²SCAN-D3 lowered the potential's resting cells by 20 to 75 meV/atom, so the potential's structures are approximate.", "check_against_measurements": "None of these values has been checked against measurements.", "atoms_in_the_cell": {"Ge": 23, "Se": 40, "Si": 16}, "shows_crystalline_order": false, "formation_energy_ev_per_atom": -0.171, "r2scan_gap_ev": 0.265, "r2scan_gap_without_tail_states_ev": 1.54, "hse06_gap_ev": 0.556, "hse06_gap_without_tail_states_ev": 1.937, "relaxation": {"converged": true, "steps": 24, "energy_change_ev": -2.24, "largest_force_left_ev_per_angstrom": 0.05}, "structure_from_the_learned_potential": {"cubic_cell_side_angstrom": 13.097, "positions_angstrom": {"Ge": [[11.19, 11.5, 1.599], [7.602, 5.604, 7.708], [11.165, 9.247, 4.605], [9.975, 12.835, 4.773], [3.185, 0.148, 7.88], [1.889, 5.557, 3.845], [1.049, 10.066, 6.993], [3.096, 7.254, 2.542], [9.045, 12.601, 1.022], [6.798, 11.274, 8.244], [10.341, 1.41, 6.667], [9.068, 7.722, 7.648], [5.087, 3.233, 9.549], [10.037, 10.808, 6.274], [7.814, 10.29, 10.388], [11.805, 10.528, 8.12], [9.02, 8.774, 0.414], [7.375, 4.325, 9.914], [11.815, 5.593, 6.201], [3.343, 4.19, 7.796], [10.567, 3.615, 5.516], [1.046, 6.483, 5.974], [0.627, 4.506, 1.912]], "Se": [[6.976, 5.013, 12.2], [12.084, 12.372, 3.631], [2.445, 9.58, 1.493], [2.68, 12.597, 11.61], [3.138, 6.214, 0.345], [3.793, 3.066, 11.588], [12.99, 2.518, 3.17], [7.889, 1.8, 6.731], [7.804, 9.662, 6.521], [11.086, 9.137, 2.05], [12.132, 12.618, 9.267], [5.325, 6.154, 6.901], [10.047, 7.134, 5.369], [11.224, 9.325, 10.178], [5.627, 0.798, 9.561], [7.576, 10.796, 1.868], [8.449, 6.796, 1.752], [2.173, 5.693, 9.331], [8.396, 1.456, 2.482], [1.385, 12.367, 6.046], [3.338, 9.193, 7.358], [4.593, 10.709, 4.315], [11.0, 2.011, 13.091], [12.973, 2.914, 10.553], [11.59, 5.732, 8.588], [2.728, 0.053, 2.64], [1.029, 3.26, 7.052], [4.509, 0.963, 5.966], [3.694, 4.037, 4.158], [12.661, 11.72, 12.811], [7.222, 4.334, 4.034], [5.863, 0.766, 0.274], [9.216, 2.727, 9.903], [11.75, 5.839, 2.566], [0.522, 8.759, 4.933], [5.685, 8.35, 12.581], [10.645, 5.62, 11.959], [9.086, 12.239, 11.37], [2.358, 8.983, 10.913], [5.322, 7.419, 3.404]], "Si": [[5.742, 11.624, 0.716], [11.084, 3.752, 3.205], [5.789, 10.486, 11.774], [9.633, 3.102, 1.473], [10.866, 3.44, 11.302], [3.758, 10.801, 10.626], [4.48, 0.914, 11.547], [3.328, 12.556, 4.77], [8.261, 3.945, 6.036], [11.253, 11.449, 11.031], [4.308, 11.023, 8.333], [3.415, 8.36, 12.808], [5.361, 5.52, 4.667], [0.338, 4.403, 8.895], [3.927, 11.25, 2.205], [8.914, 5.107, 0.288]]}}, "structure_relaxed_by_dft": {"cubic_cell_side_angstrom": 13.097, "positions_angstrom": {"Ge": [[11.101, 11.696, 1.562], [7.575, 5.746, 7.947], [10.943, 9.076, 4.662], [9.943, 12.436, 4.361], [3.314, 0.097, 7.951], [1.65, 5.318, 3.717], [0.993, 10.052, 6.721], [3.028, 7.092, 2.58], [8.904, 12.923, 0.853], [6.733, 10.733, 8.469], [9.855, 1.707, 5.127], [9.261, 7.788, 7.607], [5.1, 3.054, 9.379], [10.208, 10.895, 6.291], [7.975, 10.05, 10.605], [11.983, 10.455, 8.11], [8.825, 8.918, 0.635], [7.354, 4.164, 9.949], [12.391, 5.009, 6.473], [3.452, 4.167, 7.57], [10.39, 4.181, 5.361], [1.225, 6.465, 5.886], [0.723, 4.287, 1.625]], "Se": [[6.808, 4.711, 12.22], [12.252, 12.333, 3.546], [2.494, 9.39, 1.507], [2.823, 12.457, 11.541], [2.992, 6.139, 0.301], [3.725, 2.912, 11.392], [12.831, 2.775, 3.444], [7.938, 1.871, 6.631], [7.912, 9.875, 6.53], [10.858, 9.297, 2.124], [12.383, 12.544, 9.229], [5.227, 6.183, 7.165], [9.806, 7.084, 5.267], [11.583, 9.217, 10.123], [5.826, 0.665, 9.605], [7.58, 10.876, 1.944], [8.308, 6.844, 1.837], [2.41, 5.455, 9.424], [8.489, 1.854, 2.878], [1.398, 12.386, 6.138], [3.069, 9.058, 7.357], [4.465, 10.707, 4.397], [10.831, 2.179, 0.116], [13.028, 3.212, 11.017], [11.825, 5.885, 8.674], [2.648, 13.041, 2.551], [0.511, 3.055, 7.304], [4.392, 1.031, 5.901], [3.763, 4.144, 4.175], [12.731, 11.659, 12.862], [7.218, 4.75, 4.303], [5.791, 0.742, 0.381], [9.393, 2.838, 9.744], [12.15, 6.136, 2.221], [0.313, 8.661, 4.803], [5.723, 8.232, 12.645], [10.424, 5.745, 12.02], [9.279, 12.035, 11.262], [2.496, 8.893, 10.852], [5.186, 7.56, 3.541]], "Si": [[5.726, 11.557, 0.719], [11.171, 4.313, 3.123], [5.877, 10.37, 11.831], [9.619, 3.427, 1.627], [10.792, 3.583, 11.379], [3.925, 10.665, 10.573], [4.565, 0.839, 11.533], [3.258, 12.608, 4.728], [8.163, 4.116, 6.282], [11.489, 11.346, 10.979], [4.268, 10.854, 8.239], [3.472, 8.222, 12.766], [5.252, 5.698, 4.844], [0.416, 4.406, 9.147], [3.915, 11.165, 2.225], [8.687, 5.204, 0.321]]}}, "run_times": ["a learned potential's quench at 0.5 K/ps in LAMMPS, 4 melts to a run, 4 runs (400 atoms): 6,989 to 7,044 s each on 4 vCPUs (AMD EPYC).", "a learned potential's quench of 6 small cells in LAMMPS (80 atoms): 235 s on 4 vCPUs (AMD EPYC).", "r²SCAN-D3 relaxation, 6 runs (79 to 81 atoms): 69 to 593 s each on 16 vCPUs (AMD EPYC, Intel Xeon).", "r²SCAN-D3 single point, 6 runs (79 to 81 atoms): 9 to 17 s each on 16 vCPUs (AMD EPYC).", "HSE06 single point, 6 runs (79 to 81 atoms): 34 to 43 s each on 16 vCPUs (AMD EPYC)."]}